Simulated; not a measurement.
{"film": "amorphous In–Zn oxide (In:Zn = 1:1)", "defect": "one F in place of an O", "series": "F atoms in place of O in amorphous In–Zn oxide (In:Zn = 1:1), from site to site", "method": "Plane-wave PAW DFT in our DFT code, at the one k-point (¼, ¼, ¼) and at the film's own fixed lattice. r²SCAN found the structures, with the middle of a smooth cutoff at 330 eV in the searches and then at 540 eV. HSE06, DD-PBE0 and HISS are single points at those structures, at 510 eV. DD-PBE0 has 1/ε∞ = 0.248 of exact exchange, by the film's calculated ε∞, and HISS is a double range-separated hybrid. An even number of electrons was relaxed without spin, and then tested for a lower magnetic state in r²SCAN, but not in the hybrids. \"HSE06, relaxed\" is no single point, but has each structure converged again in HSE06. At each charge DFT relaxed starting structures about the site. Where a first round of those gave a form of the wanted sort, with an even number of electrons, a learned potential proposed more. The lowest form of that sort was taken, which needn't be the lowest in the cell. Where hops were searched, it then settled, step by step, into any lower minimum that it reaches with its charge kept, either over less than 0.2 eV or, if that minimum is no hop away, by a way no higher than its lowest hop. The film wasn't annealed about it. At +1 it's the ion F⁻ at the chosen O's site, or within 2.5 Å of it. At −1, r²SCAN searched for a form that traps two further electrons on metals, of which one lies within 4.2 Å of that site or of the ion. Where there is none, or the level (+1/−1) lies over the conduction edge, it's a shallow donor as far as this search shows, and any such trap is at most metastable. Its starts had the ion at or beside its site, so that form and level are for an ion that has had no time to diffuse away. Parting into a neutral vacancy and a distant ion is often lower, and is estimated apart, where both were calculated. That adds the vacancy's formation energy to that of the added ion that is its cell's lowest in r²SCAN, with no interaction or barrier. Charge 0 wasn't searched, since all three traps of one electron that we tested gave it to the band in a larger cell. A hop moves the defect by over 1.5 Å, or changes which anions are bonded to each other. It keeps its charge all the way, and in r²SCAN has a barrier back of at least 0.15 eV. Ways on which the charge leaves for a band weren't aimed at, and don't count. A move of under 2.5 Å counts only if the ion both loses a metal and gains one. Changing places with an O was hardly searched. A hop may only cross the void that it's in, and leaving that can take several times as much, so the lowest doesn't show how mobile it is. Its hops were aimed at places between the film's atoms. Most leave its own site vacant, though an O may move in. Those by way of a second vacancy, which may be far lower, weren't searched. A hop's barrier is r²SCAN's highest saddle over the start, with no zero-point energy or correction for images. Where it has several, those within 0.1 eV of that one were tested too, and some lower ones, as where its prefactor is large. Its rate adds the waiting time over any of them that lengthens the wait by a quarter or more in some method. An untested one may still be the slowest. A rate is along that one way, and counts no time in any minimum but the start. A hop's end may fall further. A single hop may be undone, so these aren't the activation energies of diffusion. Climbing-image nudged elastic bands (NEBs) ran towards the likeliest neighbouring minima. A saddle was sought at each hump, and any that converged was relaxed down both sides, until saddles, or NEBs with no hump, joined the two ends, or a few rounds had run. The lowest hops found are given, with each sort of end in turn. Rates are from harmonic transition-state theory with quantum modes and no thermal expansion, times Skodje and Truhlar's tunnelling factor for a parabolic barrier. A prefactor is one saddle's rate divided by exp(−barrier/kT), so it includes the zero-point energy, which the barrier leaves out. Every method's rate has r²SCAN's prefactor, in which any other mode within 15 cm⁻¹ of zero counts as 15. The modes are the whole cell's, at the lower cutoff. Structures and charges are r²SCAN's. A way that was still unjoined after a few rounds of NEBs was dropped, unless those put it under every joined hop, in which case more were run. In, Ga and Zn count as bonded to O, F or N within 2.65, 2.35 and 2.5 Å, and to Cl within 0.35 more. Two anions are bonded within 2.1 Å, or 2.3 with Cl. A metal's count of O leaves out an added O₂. Its bond to O is broken or made if it passes that length by 0.15 Å on both sides.", "film's_making": "The film is modelled by 7 cubic, periodic and stoichiometric cells of 162 atoms, with no surface and no hydrogen of their own. A learned potential cooled each from a melt, at 10 K/ps from 1,900 to 700 K, at no pressure. 5 more of this film's cells were dropped for beginning to crystallise. r²SCAN relaxed the cells to zero pressure, though a cube keeps a shear stress of about 1 GPa, and aged them: it put a vacancy (neutral, and +2) or a proton at each O, or a hydride beside each metal atom, relaxed, undid that and relaxed again, and kept any form that was over 0.04 eV lower with no O–O or metal–metal bond. A wider search can still find lower ones. A sputtered or ALD film isn't made so, and its structure may differ.", "known_errors": "At 14 sites of seven such defects in two compositions, r²SCAN's search was repeated with about twice the starts and paths. Two, of F and Cl in an O's place, found lower starts and hadn't ended. Of the others' 14 lowest barriers, eight stayed within 0.05 eV, and six fell, by 3 to 23%, so a lower hop is often missed. Converged again in cells four times as large, in r²SCAN at the lower cutoff, 13 barriers moved by 0.06 eV (root mean square; 4% of their mean), and one of them by about 20%. Another, which moves 26 atoms, didn't converge there. At the same structures, 94 r²SCAN barriers, none of them O₂'s, differed in VASP by 0.05 eV (root mean square; 4% of their mean), and the oxide ion's by 9%. Against the RPA at the same structures, 131 barriers of F, Cl, N₂ and the oxide ion differed by 8% in r²SCAN, 4% in HSE06, 5% in DD-PBE0 and 14% in HISS (root mean squares, over their mean of 1.3 eV). These defects' prefactors weren't tested, and nor was the harmonic approximation.", "lab_check": "We know of no measured barrier or rate that is surely this defect's, so these values are unchecked.", "cell": {"atoms": "In36 Zn36 O90", "side_Å": 12.68, "film's_density_g/cm³": 6.32}, "site": "cell 3, site 123 (InZn3), an O that was chosen at random, apart from its cell's others", "charges": [{"charge": "+1", "start": {"it_is": "a fluoride ion", "its_anions": [{"atom": "F", "its_metals_(and_how_many_O_each_has)": "Zn at 2.16 Å (3 O), Zn at 2.17 Å (4 O), Zn at 2.29 Å (4 O), In at 2.36 Å (5 O)", "Bader_charge_e": -0.81}]}, "search": "18 relaxations at neighbouring places, 12 NEBs and 14 saddles, some of which may be the same", "hops": [{"hop": "F moves to another place", "its_move_Å": 4.23, "its_metals": {"kept": "none", "lost": "InZn3", "gained": "In2Zn2"}, "from_its_site_at_the_start_and_the_end_Å": [0.1, 4.3], "an_O_ends_within_1_Å_of_where_it_was": false, "saddles_on_the_way": 2, "film's_change": {"furthest_move": "F by 4.23 Å", "move_over_0.5_Å": "1 F, 1 O and 1 Zn", "bonds_broken": "2 Zn–O", "bonds_made": "1 In–O and 2 Zn–O"}, "saddle": {"its_unstable_mode_moves_most": "F", "its_anions": [{"atom": "F", "its_metals_(and_how_many_O_each_has)": "Zn at 1.91 Å (4 O), Zn at 1.98 Å (4 O)", "Bader_charge_e": -0.81}], "atoms_within_3.5_Å_of_the_moving_F_xyz": "F 0.00 0.00 0.00; Zn -0.66 -1.47 1.02; Zn 0.27 1.68 -1.03; O 1.48 0.35 -2.01; O 0.10 2.46 0.83; O 0.16 -2.59 -0.52; O -0.96 -0.23 2.60; In 0.39 -1.50 -2.35; O -1.74 1.86 -1.41; O -2.73 -1.01 0.60; In 0.44 1.33 2.64; O 1.11 -2.22 1.95; In -2.95 0.14 -1.17; Zn 2.99 -0.24 -1.10; O -1.80 -1.06 -2.56; Zn -2.06 2.64 0.29; Zn 1.96 -2.78 0.26", "imaginary_wavenumber_cm⁻¹": 116}, "end": {"it_is": "a fluoride ion", "its_anions": [{"atom": "F", "its_metals_(and_how_many_O_each_has)": "Zn at 1.95 Å (4 O), Zn at 2.04 Å (4 O), In at 2.36 Å (5 O), In at 2.62 Å (6 O)", "Bader_charge_e": -0.81}]}, "end_over_the_start_eV": {"r²SCAN": 1.66, "HSE06": 1.79, "DD-PBE0": 1.79, "HISS": 1.87, "HSE06, relaxed": 1.76}, "barrier_eV": {"r²SCAN": 1.82, "HSE06": 1.96, "DD-PBE0": 1.96, "HISS": 2.07, "HSE06, relaxed": 1.96}, "barrier's_range_across_methods": {"eV": 0.25, "percent_of_their_mean": 13}, "zero-point_change_eV": -0.02, "rates": {"100 °C": {"prefactor_THz": 9.0, "log10_of_the_rate_per_second": {"r²SCAN": -11.7, "HSE06": -13.5, "DD-PBE0": -13.5, "HISS": -15.0, "HSE06, relaxed": -13.5}, "range_in_decades": 3.4}, "250 °C": {"prefactor_THz": 8.6, "log10_of_the_rate_per_second": {"r²SCAN": -4.6, "HSE06": -5.9, "DD-PBE0": -5.9, "HISS": -7.0, "HSE06, relaxed": -5.9}, "range_in_decades": 2.4}, "400 °C": {"prefactor_THz": 8.4, "log10_of_the_rate_per_second": {"r²SCAN": -0.7, "HSE06": -1.7, "DD-PBE0": -1.7, "HISS": -2.6, "HSE06, relaxed": -1.7}, "range_in_decades": 1.9}}}], "barriers_of_the_other_hops_that_were_found,_in_r²SCAN_at_the_lower_cutoff_eV": [1.95, 2.83, 3.08, 3.19, 3.64], "notes": ["r²SCAN's search also met a minimum 0.10 eV under the start, with the defect 3.4 Å away and 4 of the atoms moved by over 0.5 Å."]}], "note_on_the_runs": "A run of rough relaxations has up to four, with the time of all and the steps of the longest.", "run_times": ["rough r²SCAN relaxations of a search, in our DFT code, 5 runs (162 atoms): 419 to 1,118 s each on 4 vCPUs (AMD EPYC, Intel Xeon).", "rough r²SCAN bands, with their saddles and descents, in our DFT code, 12 runs (162 atoms): 258 to 5,289 s each on 4 vCPUs (AMD EPYC, Intel Xeon).", "r²SCAN saddle search and single point, in our DFT code (162 atoms): 207 s on 8 vCPUs (AMD EPYC).", "single points in HSE06, DD-PBE0, HISS, with the search for lower states, in our DFT code (162 atoms): 928 s on 16 vCPUs (AMD EPYC).", "HSE06 saddle search and single point, in our DFT code (162 atoms): 687 s on 16 vCPUs (AMD EPYC).", "r²SCAN relaxation and single point, in our DFT code (162 atoms): 228 s on 8 vCPUs (AMD EPYC).", "single points in HSE06, DD-PBE0, HISS, with the search for lower states, in our DFT code (162 atoms): 38 s on one H100.", "HSE06 relaxation and single point, in our DFT code (162 atoms): 22 s on one H100.", "the whole cell's rough r²SCAN force constants, by finite differences, in our DFT code, 2 runs (162 atoms): 13,955 to 14,001 s each on 4 vCPUs (AMD EPYC)."]}